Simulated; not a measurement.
{"formula": "TiPd2Pt3", "space_group": "Cmmm", "property": "plasma frequency and Fermi velocity", "method": {"name": "r²SCAN", "program": "The DFT code and BoltzTraP2 26.3.1", "known_error": "In our tests on 28 metals, its plasma frequencies missed the measured ones by 13% in the median and were mostly too high, most of all in the magnets Fe and FeSn, at 1.7 and 2.6 times the measured."}, "notes": ["BoltzTraP2 interpolated the bands from 961 irreducible k-points. The sums over the Fermi surface are at 300 K, without spin–orbit coupling. The plasma frequency is Drude's, unscreened. All electrons are taken to have one mean free path λ, which isn't calculated. Correlations that make electrons heavier are left out."], "structure": {"cell": {"a": 3.901, "b": 11.664, "c": 3.955}, "sites": [["Ti", "2a", 0, 0, 0], ["Pd", "4i", 0, 0.3387, 0], ["Pt", "2c", 0.5, 0, 0.5], ["Pt", "4j", 0, 0.164, 0.5]], "relaxed_in": "r²SCAN", "starting_structure": "a guess, made by putting other elements into another crystal's structure, and relaxing or resizing it with learned potentials"}, "values": {"plasma_frequency_eV": 4.77, "rms_fermi_velocity_1e5_m_per_s": 4.5, "resistivity_times_mean_free_path_1e-16_ohm_m2": 10.6, "lowest_plasma_frequency_eV": 4.26, "highest_plasma_frequency_eV": 5.37, "resistivity_times_mean_free_path_along_best_axis_1e-16_ohm_m2": 8.21, "resistivity_times_mean_free_path_along_worst_axis_1e-16_ohm_m2": 13.1}, "ground_state": {"method": "r²SCAN", "program": "dft", "energy_above_hull_meV_per_atom": 0, "magnetic_order": "none"}, "notes_on_the_results": {"notes": ["The plasma frequency is 5.37 eV along a, 4.60 along c and 4.26 along b, with a root mean square of 4.77. On their own k-mesh, these sums have 0.64 states per eV and atom at the Fermi level.", "The resistivity times λ is 8.21 × 10⁻¹⁶ Ω m² along a, 11.7 along c and 13.1 along b, with a harmonic mean of 10.6."]}, "run_times": {"this_property": ["r²SCAN single point with band energies, 3 runs (6 atoms, 480 k-points): from 17 s (bands at 149 k-points) to 28 s (bands at 320 k-points) on 4 vCPUs (AMD EPYC), summing to 65 s.", "r²SCAN single point with band energies, 2 runs (6 atoms, 480 k-points): 9 s (bands at 375 k-points) and 17 s (bands at 961 k-points) on 16 vCPUs (AMD EPYC).", "BoltzTraP2, band interpolation and Boltzmann transport, 3 runs (6 atoms, 6 bands): from 6 s (149 irreducible k-points) to 9 s (961 irreducible k-points) on 4 vCPUs (Intel Xeon), summing to 21 s.", "Together these used 13 vCPU-minutes."]}}